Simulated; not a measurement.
{"series": "Ordered monolayers: R = octyl; bare Ag(111); 3.47 molecules per nm²", "what_changes": "the head", "about": "These values are gathered from the members' own records, and the series may have further members that aren't given here. A pair of members is compared in the methods that have both. The methods disagree on it if two put it in opposite orders, each by more than any stated margin, and it's otherwise too close to tell if one is within that margin. Signs are counted likewise. A percentage is null where the mean size is within the margin. Agreement between methods doesn't show that they're right.", "quantities": [{"quantity": "the energy of the equation, per molecule, in eV", "methods_and_checks": ["Plane-wave PAW DFT in VASP 6.6.1, at 0 K with no vibrations. rev-vdW-DF2 relaxed the structures, and r²SCAN+rVV10, optB88-vdW and BEEF-vdW are single points on those. These calculations missed our marks against measured monolayers, as their changes of work function are off by 69 to 87%, mostly too negative, and their energies are unchecked. A second, harder search of 55 random layers found a packing over 0.1 eV lower for 3 of them, by up to 0.3 eV (16%). It moved their changes of work function, which depend strongly on the packing, by about 0.14 eV (12%) on average, and by up to 1.6 eV."], "members": [{"member": "R–PO(OH)₂ → RPO₃* + H₂", "rev-vdW-DF2": -0.46, "r²SCAN+rVV10": -0.79, "optB88-vdW": -0.92, "BEEF-vdW": -0.26}, {"member": "R–PO(OH)₂ → RPO₃H* + ½ H₂", "rev-vdW-DF2": -1.65, "r²SCAN+rVV10": -1.93, "optB88-vdW": -2.05, "BEEF-vdW": -1.21}, {"member": "R–SO₃H → RSO₃* + ½ H₂", "rev-vdW-DF2": -1.33, "r²SCAN+rVV10": -1.63, "optB88-vdW": -1.72, "BEEF-vdW": -1.02}], "agreement": {"margin": 0.1, "all methods": {"on_each_member's_sign": {"agree": 3, "disagree": 0}, "on_each_pair's_order": {"agree": 3, "disagree": 0}}, "r²SCAN+rVV10 against rev-vdW-DF2": {"on_each_member's_sign": {"agree": 3, "disagree": 0}, "on_each_pair's_order": {"agree": 3, "disagree": 0}, "mean_difference": -0.303, "mean_absolute_difference_as_percent_of_the_mean_size": 26.5, "mean_absolute_difference_in_changes_between_members_as_percent_of_their_mean_size": 4.2}, "optB88-vdW against rev-vdW-DF2": {"on_each_member's_sign": {"agree": 3, "disagree": 0}, "on_each_pair's_order": {"agree": 3, "disagree": 0}, "mean_difference": -0.417, "mean_absolute_difference_as_percent_of_the_mean_size": 36.3, "mean_absolute_difference_in_changes_between_members_as_percent_of_their_mean_size": 5.9}, "BEEF-vdW against rev-vdW-DF2": {"on_each_member's_sign": {"agree": 3, "disagree": 0}, "on_each_pair's_order": {"agree": 3, "disagree": 0}, "mean_difference": 0.317, "mean_absolute_difference_as_percent_of_the_mean_size": 27.6, "mean_absolute_difference_in_changes_between_members_as_percent_of_their_mean_size": 20.2}}}, {"quantity": "the change of work function, in eV", "methods_and_checks": ["Plane-wave PAW DFT in VASP 6.6.1, at 0 K with no vibrations. rev-vdW-DF2 relaxed the structures, and r²SCAN+rVV10, optB88-vdW and BEEF-vdW are single points on those. These calculations missed our marks against measured monolayers, as their changes of work function are off by 69 to 87%, mostly too negative, and their energies are unchecked. A second, harder search of 55 random layers found a packing over 0.1 eV lower for 3 of them, by up to 0.3 eV (16%). It moved their changes of work function, which depend strongly on the packing, by about 0.14 eV (12%) on average, and by up to 1.6 eV."], "members": [{"member": "R–PO(OH)₂ → RPO₃* + H₂", "rev-vdW-DF2": 0.16, "r²SCAN+rVV10": 0.32, "optB88-vdW": 0.21, "BEEF-vdW": 0.45}, {"member": "R–PO(OH)₂ → RPO₃H* + ½ H₂", "rev-vdW-DF2": -0.61, "r²SCAN+rVV10": -0.57, "optB88-vdW": -0.58, "BEEF-vdW": -0.43}, {"member": "R–SO₃H → RSO₃* + ½ H₂", "rev-vdW-DF2": -0.83, "r²SCAN+rVV10": -0.79, "optB88-vdW": -0.85, "BEEF-vdW": -0.62}], "agreement": {"margin": 0.3, "all methods": {"on_each_member's_sign": {"agree": 2, "disagree": 0, "too_close_to_tell": 1}, "on_each_pair's_order": {"agree": 2, "disagree": 0, "too_close_to_tell": 1}}, "r²SCAN+rVV10 against rev-vdW-DF2": {"on_each_member's_sign": {"agree": 2, "disagree": 0, "too_close_to_tell": 1}, "on_each_pair's_order": {"agree": 2, "disagree": 0, "too_close_to_tell": 1}, "mean_difference": 0.08, "mean_absolute_difference_as_percent_of_the_mean_size": 15.0, "mean_absolute_difference_in_changes_between_members_as_percent_of_their_mean_size": 12.1}, "optB88-vdW against rev-vdW-DF2": {"on_each_member's_sign": {"agree": 2, "disagree": 0, "too_close_to_tell": 1}, "on_each_pair's_order": {"agree": 2, "disagree": 0, "too_close_to_tell": 1}, "mean_difference": 0.02, "mean_absolute_difference_as_percent_of_the_mean_size": 6.3, "mean_absolute_difference_in_changes_between_members_as_percent_of_their_mean_size": 7.1}, "BEEF-vdW against rev-vdW-DF2": {"on_each_member's_sign": {"agree": 2, "disagree": 0, "too_close_to_tell": 1}, "on_each_pair's_order": {"agree": 2, "disagree": 0, "too_close_to_tell": 1}, "mean_difference": 0.227, "mean_absolute_difference_as_percent_of_the_mean_size": 42.5, "mean_absolute_difference_in_changes_between_members_as_percent_of_their_mean_size": 11.1}}}]}